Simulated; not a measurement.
{"title": "Ordered monolayers of R–OH (R = 1H,1H,2H,2H-perfluorodecyl) on bare tetragonal SrTiO₃(001), SrO-ended", "method": "Plane-wave PAW DFT in VASP 6.6.1, at 0 K with no vibrations. rev-vdW-DF2 relaxed the structures, and r²SCAN+rVV10, optB88-vdW and BEEF-vdW are single points on those. The three vdW-DFs use VASP's recommended PAW datasets at 500 eV, and r²SCAN+rVV10 harder ones at 600 eV. The single points have real-space projectors, a dipole correction and on a metal a finer mesh of k-points than the relaxations. Smearing is Gaussian, of 0.15 eV on a metal and otherwise 0.03, and energies are extrapolated to none. At each density, rigid molecules with extended chains were packed from random starts, the learned potential PET-MAD-S with D3 relaxed and varied the best of those, and DFT relaxed the lowest few. The free molecule is the lowest of up to four conformers, with its chain extended. A second search on the potential began from the lowest arrangements of the heads and their protons that it had found with ethyl tails.", "known_errors": "This kind of calculation missed our marks against measured monolayers, each of which was compared at its measured density, or else at the one with the lowest energy per molecule. For 33 layers the change of work function was off by 0.5 to 0.6 eV (69 to 87%, by the functional), mostly too negative, which is about as poor as guessing one value. Only 8 of those were measured from a clean face, and there rev-vdW-DF2 was off by 0.4 eV (56%). The tilts of 22 were off by 23° (109%), mostly too large. The thicknesses of 13 were off by 18%, and the densities of 18 by 19%, both mostly too small. The energies are unchecked. A second, harder search of 55 random layers found a packing over 0.1 eV lower for 3 of them, by up to 0.3 eV (16%). It moved their changes of work function, which depend strongly on the packing, by about 0.14 eV (12%) on average, and by up to 1.6 eV. Finer k-points moved 16 layers' energies by at most 0.02 eV (0.3% on average). The layer is a perfect crystal with at most three molecules in its cell, on a flat face. So small a cell can space the heads unevenly, which overstates a layer's crowding. A real layer has disordered chains, domains and pinholes, and may rebuild the face, as thiolates do on Cu, Ag and Au by binding adatoms. The search started from the stated form of the head, with acidic protons free to move, so another form may be lower. No barrier to forming the layer, or to its falling apart, was calculated. The energies leave out the entropy that a gas loses on binding, and any solvent, so they don't by themselves say which density forms. ", "face": {"name": "bare tetragonal SrTiO₃(001), SrO-ended", "made": "The slab was cut from the bulk crystal, with 5 planes, of which the lowest 2 are held. Its back is bare and relaxed. It keeps the lattice constants of r²SCAN+rVV10, and was relaxed again in each layer's own cell.", "caveat": "This slab is the plain cut of the crystal's low-temperature form, and leaves out any reconstruction of the real face.", "known_error": "This slab is thin: with four more planes, one layer's change of work function grew by 0.29 eV (12%), and the energy moved by at most 0.05 eV (4%). "}, "molecule": {"formula": "C₁₀H₅F₁₇O", "smiles": "OCCC(F)(F)C(F)(F)C(F)(F)C(F)(F)C(F)(F)C(F)(F)C(F)(F)C(F)(F)F", "R": "1H,1H,2H,2H-perfluorodecyl"}, "equation": "R–OH → RO* + H*", "notation": "* marks what is on the face, and a negative energy is downhill from the clean face and the gas. The H* is on one of the face's anions. A tilt is from the face's normal, and the thickness runs from the clean face's highest atom to each molecule's highest, both other than H, and is averaged over the cell's molecules. The change of work function is that of the vacuum level over the face, against that under the slab. It leaves out band bending.", "layers": [{"molecules_per_nm²": 3.3, "area_per_molecule_Å²": 30.3, "molecules_in_the_cell": 1, "k_points": "3×3", "energy_of_the_equation_per_molecule_eV": {"rev-vdW-DF2": -1.93, "r²SCAN+rVV10": -2.26, "optB88-vdW": -2.52, "BEEF-vdW": -1.95}, "energy_per_area_in_rev-vdW-DF2_eV_per_nm²": -6.4, "change_of_work_function_eV": {"rev-vdW-DF2": 2.32, "r²SCAN+rVV10": 2.51, "optB88-vdW": 2.35, "BEEF-vdW": 2.43}, "tilt_of_each_tail_degrees": [40], "thickness_Å": 12.8, "gauche_bonds_within_the_cell's_tails": 0, "each_molecule's_bonds_to_the_face_Å": ["O–Sr 2.50, O–Sr 2.55"], "packings_relaxed_with_the_potential": 178, "DFT's_other_packings_above_it_eV_per_molecule": [0.0, 0.06]}, {"molecules_per_nm²": 2.2, "area_per_molecule_Å²": 45.4, "molecules_in_the_cell": 2, "k_points": "2×2", "energy_of_the_equation_per_molecule_eV": {"rev-vdW-DF2": -2.13, "r²SCAN+rVV10": -2.45, "optB88-vdW": -2.64, "BEEF-vdW": -2.03}, "energy_per_area_in_rev-vdW-DF2_eV_per_nm²": -4.7, "change_of_work_function_eV": {"rev-vdW-DF2": 1.46, "r²SCAN+rVV10": 1.6, "optB88-vdW": 1.47, "BEEF-vdW": 1.52}, "tilt_of_each_tail_degrees": [54, 57], "thickness_Å": 10.1, "gauche_bonds_within_the_cell's_tails": 1, "each_molecule's_bonds_to_the_face_Å": ["O–Sr 2.56, O–Sr 2.58", "O–Sr 2.54, O–Sr 2.60, F–Sr 2.84, F–Sr 3.02"], "packings_relaxed_with_the_potential": 391, "DFT's_other_packings_above_it_eV_per_molecule": [0.06, 0.06]}, {"molecules_per_nm²": 1.65, "area_per_molecule_Å²": 60.6, "molecules_in_the_cell": 1, "k_points": "3×2", "energy_of_the_equation_per_molecule_eV": {"rev-vdW-DF2": -2.25, "r²SCAN+rVV10": -2.57, "optB88-vdW": -2.81, "BEEF-vdW": -2.24}, "energy_per_area_in_rev-vdW-DF2_eV_per_nm²": -3.7, "change_of_work_function_eV": {"rev-vdW-DF2": 0.38, "r²SCAN+rVV10": 0.49, "optB88-vdW": 0.39, "BEEF-vdW": 0.42}, "tilt_of_each_tail_degrees": [72], "thickness_Å": 8.4, "gauche_bonds_within_the_cell's_tails": 1, "each_molecule's_bonds_to_the_face_Å": ["O–Sr 2.55, O–Sr 2.69, F–Sr 2.86, F–Sr 2.98"], "packings_relaxed_with_the_potential": 206, "DFT's_other_packings_above_it_eV_per_molecule": [0.04, 0.04]}], "between_the_densities": {"molecules_per_nm²_with_the_lowest_energy_per_molecule": {"rev-vdW-DF2": 1.65, "r²SCAN+rVV10": 1.65, "optB88-vdW": 1.65, "BEEF-vdW": 1.65}, "one_density_is_within_0.05_eV_of_the_lowest_in_every_method": true, "energy_of_each_added_molecule_eV": {"from 1.65 to 2.20 per nm²": {"rev-vdW-DF2": -1.8, "r²SCAN+rVV10": -2.1, "optB88-vdW": -2.2, "BEEF-vdW": -1.4}, "from 2.20 to 3.30 per nm²": {"rev-vdW-DF2": -1.5, "r²SCAN+rVV10": -1.9, "optB88-vdW": -2.3, "BEEF-vdW": -1.8}}, "note": "An added molecule's energy is a small difference between two layers, which magnifies their errors several times."}, "structure_of_one_layer": {"molecules_per_nm²": 3.3, "cell_Å": [[5.502, 0.0, 0.0], [0.0, 5.502, 0.0], [0.0, 0.0, 42.0]], "atoms_Å": ["Sr 2.75 0.00 1.19 held", "Sr 5.50 2.75 1.19 held", "O 5.50 0.00 1.00 held", "O 2.75 2.75 1.00 held", "Ti 2.75 2.75 2.92 held", "Ti 5.50 0.00 2.92 held", "O 1.31 1.44 2.95 held", "O 4.19 4.06 2.96 held", "O 4.06 1.31 2.96 held", "O 1.44 4.19 2.95 held", "Sr 5.52 2.77 4.96", "Sr 2.75 -0.01 4.98", "O 2.68 2.81 4.96", "O 0.04 -0.05 4.93", "Ti 5.48 0.00 7.02", "Ti 2.77 2.72 6.84", "O 4.03 4.19 6.95", "O 1.47 1.30 6.95", "O 1.32 4.03 7.09", "O 4.20 1.48 6.76", "Sr 2.71 -0.05 8.87", "Sr 5.51 2.74 8.82", "O 5.34 0.17 8.84", "O 3.01 2.47 9.01", "O 1.54 3.93 10.47", "C 0.73 4.08 11.60", "C 1.51 4.08 12.92", "C 2.14 5.41 13.26", "F 1.19 6.41 13.30", "F 3.08 5.80 12.31", "C 2.86 5.36 14.65", "F 3.93 4.51 14.52", "F 1.98 4.82 15.54", "C 3.38 6.70 15.27", "F 4.28 7.25 14.40", "F 2.31 7.54 15.40", "C 4.05 6.55 16.69", "F 3.14 6.00 17.53", "F 5.12 5.71 16.57", "C 4.55 7.89 17.33", "F 5.49 8.44 16.51", "F 3.49 8.74 17.44", "C 5.18 7.73 18.76", "F 4.25 7.19 19.60", "F 6.26 6.89 18.68", "C 5.68 9.07 19.41", "F 4.62 9.93 19.51", "F 6.64 9.62 18.62", "C 6.28 8.93 20.85", "F 6.69 10.16 21.25", "F 5.37 8.47 21.73", "F 7.35 8.10 20.86", "H 0.11 5.00 11.53", "H -0.01 3.24 11.70", "H 2.30 3.31 12.88", "H 0.84 3.82 13.76", "H 2.52 2.89 9.78"]}, "run_times": ["rev-vdW-DF2 relaxation of a molecule in VASP, with the learned potential PET-MAD-S choosing the steps, 2 runs (33 atoms): 599 to 876 s each on 32 vCPUs (AMD EPYC).", "single points of a molecule in VASP, in rev-vdW-DF2, optB88-vdW, BEEF-vdW (33 atoms): 692 s on 32 vCPUs (AMD EPYC).", "single points of a molecule in VASP, in r²SCAN+rVV10 (33 atoms): 335 s on 32 vCPUs (AMD EPYC).", "search over packings with the learned potential PET-MAD-S and D3, 12 runs (33 to 81 atoms): 133 to 1,013 s each on 16 vCPUs (AMD EPYC, Intel Xeon).", "rev-vdW-DF2 relaxation in VASP, with the learned potential PET-MAD-S choosing the steps, 11 runs (57 to 138 atoms): 484 to 3,276 s each on 32 vCPUs (AMD EPYC, Intel Xeon).", "rev-vdW-DF2 relaxation in VASP, with the learned potential PET-MAD-S choosing the steps, 4 runs (24 to 48 atoms): 492 to 1,064 s each on 16 vCPUs (AMD EPYC).", "single points in VASP, in rev-vdW-DF2, optB88-vdW, BEEF-vdW, 4 runs (57 to 138 atoms): 856 to 2,344 s each on 32 vCPUs (AMD EPYC, Intel Xeon).", "single points in VASP, in r²SCAN+rVV10, 6 runs (24 to 138 atoms): 403 to 4,528 s each on 32 vCPUs (AMD EPYC, Intel Xeon).", "single points in VASP, in rev-vdW-DF2, with spin, 3 runs (57 to 138 atoms): 388 to 2,104 s each on 32 vCPUs (AMD EPYC).", "single points in VASP, in rev-vdW-DF2, optB88-vdW, BEEF-vdW, 2 runs (24 to 48 atoms): 655 to 1,416 s each on 16 vCPUs (AMD EPYC).", "search over packings with the learned potential PET-MAD-S and D3, 6 runs (90 to 138 atoms): 564 to 1,652 s each on 32 vCPUs (AMD EPYC, Intel Xeon)."]}